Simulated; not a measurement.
{"series": "Thermal ALD from RuO4 and SiH4", "what_changes": "the film or its face", "about": "These values are gathered from the members' own records, and the series may have further members that aren't given here. A pair of members is compared in the methods that have both. The methods disagree on it if two put it in opposite orders, each by more than any stated margin, and it's otherwise too close to tell if one is within that margin. Signs are counted likewise. A percentage is null where the mean size is within the margin. Agreement between methods doesn't show that they're right.", "quantities": [{"quantity": "the lowest temperature at which the precursor by itself goes on depositing its metal, or a carbide, nitride, oxide or phosphide of it, in K", "methods_and_checks": ["Our own mean-field simulations of thermal ALD on one face of the film, every 25 °C from 50 to 650 °C, with rate constants from plane-wave DFT: rev-vdW-DF2's structures and vibrations, and each functional's single points. Doses are 10 Pa of the precursor for 2 s and 100 Pa of each co-reactant for 10 s. optB88-vdW is close kin to rev-vdW-DF2, and RPBE has no dispersion, which can give a molecule a false barrier to landing. The model has only the film's own surface and buries free carbon only where a quantity says so, so it can miss the decomposition that ends a real window. It assumes that by-products never return, so that an uphill cycle can run, that a dose of Si or B limits itself, and that just one layer of a compound film can react in a cycle, and mixes freely. It also assumes that H and a co-reactant's own species don't crowd the precursor's, though in DFT's layers they do. Many windows rest on that, so a note gives rev-vdW-DF2's value with shared crowding where it differs. Each cycle has its own list of steps, whose choice can change a carbon-bearing precursor's growth hundreds of times, and decide whether there is any. A full layer can jam, since a step's products need their whole size in it, which can give a false lack of growth. Growth can be very sensitive to those sizes: making one residue 7% smaller cut one cycle's a hundredfold, and giving fragments that differ only in H their own sizes, in place of one, moved some onsets by over 200 K, in several functionals alike. Growth counts as the film's where it's near its composition, the precursor doesn't go on depositing with its residues, and no one foreign solid stays favoured, with over one atom a nm² of its foreign elements on the face, through all the doses (in unlimited growth, the precursor's) of the last cycle, or of most of the last ones where they swing. One usually is after some dose, so a real film may be impure. Growth doesn't count as self-limited where a longer dose of the precursor, or of a co-reactant with Al or Zn, was found to raise the deposit steeply, to several layers. All four functionals put every checked deposition from a halide, a carbonyl or RuO4 too far uphill, by about half of its enthalpy's mean size, so a lack of growth, or etching, may be false even where they agree. This model missed our pass mark against published processes (70% of each outcome right, and temperatures within 50 K, better than guessing their median and 75% in order). So did an earlier version, whose cases guided its changes. It ran at its own doses, on flat faces, and is fitted to no case, but wasn't built blind to any. Growth counted, self-limited or not, at any temperature that the paper tried, unless one foreign solid stayed favoured. The figures are rev-vdW-DF2's. Its new cases are too few for a pass. Of 6 processes that grew the metal, it grew it in 3, but all of those are just old cases with one more dose. In 6 that grew an oxide or a nitride, it grew no metal, but nothing else either. For 7 precursors, its temperatures of decomposition were a mean 219 K from the published ones (42% of the absolute temperature; +162 K with its sign), or 120 K (23%; +40 K) if their carbon can become graphite, against 85 K for guessing their median. Many of the published ones are only upper bounds, and one is disputed. On the old cases, which are no test of the changes, it grew the metal in 19 of the 24 that did (RPBE in 4, and rev-vdW-DF2 in 2 if every adsorbate crowds every other), and wrongly in 3 of the 11 that didn't. It was off by 78 K (16%; +58 K) in 18 lowest reported temperatures of growth, against 47 K for guessing, and by 267 K (50%; +255 K) in 8 of decomposition, or 126 K (24%; +37 K) with graphite, against 86 K. Temperatures outside 50 to 650 °C count as those ends, and without graphite 9 of the 15 precursors didn't decompose below 650 °C. Most of the processes that grew the metal burn the ligands of Ru, Rh or Ir, and none confirms the model's growth from a chloride, or of a silicide or an aluminide. The model also missed our pass mark on published processes for Co, Cu, Ni, Pt, W and four nitrides, with no silicide or aluminide among them. They were listed beforehand, but the model was then changed after runs on closely related cycles, and a few weren't calculated. In rev-vdW-DF2 it grew the metal in 13 of 15 that did (7 if every adsorbate crowds every other, and 4 in RPBE), though two of those were only a Cu precursor's own decomposition. The count stayed at 13 until more of nitrogen's steps were added, which made it 14, but that came after these results had been seen, so the gain is no test. It grew the metal in just 2 of 12 more that had been set aside as poorer tests. It grew a conducting nitride in 2 of 10 that did, and only from 450 °C. Of 28 that gave an oxide, another nitride or nothing, it wrongly grew the conductor in 11 (4 with that crowding), and nothing in 14. With O₂ or O₃ as the only co-reactant, all 12 processes of Co, Cu, Ni and W really gave oxides, but it gave the metal in 7. It was off by a mean 122 K (23% of the absolute temperature; +89 K with its sign) in 11 lowest reported temperatures of growth, most of all on the nitrides, against 79 K for guessing their median. In 11 temperatures of decomposition, many only bounds and none on Cu or Ni, it was off by 264 K (51%; +264 K), or 135 K (26%; +84 K) with graphite, against 66 K. Those figures count as 650 °C the 2 that didn't grow below that, and the 7 that didn't decompose (1 with graphite)."], "members": [{"member": "Ru(0001)", "note": "None up to 923 K in rev-vdW-DF2 and RPBE. RuO3 leaves as fast as its vapour pressure in the model allows at 425 to 650 °C in rev-vdW-DF2; 625 to 650 °C in r²SCAN+rVV10; 450 to 650 °C in optB88-vdW. That rate is an upper bound, and the pressure can be several powers of ten off, so any etching, onset or end of growth there is unsure.", "r²SCAN+rVV10": 823.0, "optB88-vdW": 898.0}, {"member": "Ru(10-11)", "note": "None up to 923 K in RPBE. In RPBE it may lie at a temperature above 673 K whose equations couldn't be integrated. RuO3 leaves as fast as its vapour pressure in the model allows at 425 to 650 °C in rev-vdW-DF2; 625 to 650 °C in r²SCAN+rVV10; 450 to 650 °C in optB88-vdW. That rate is an upper bound, and the pressure can be several powers of ten off, so any etching, onset or end of growth there is unsure. In rev-vdW-DF2 at 50 to 450 °C the cycles leave over 1.5 units of adsorbed oxide on each nm². It's crowded by its footprint, a rough rule on which the growth can depend strongly.", "rev-vdW-DF2": 673.0, "r²SCAN+rVV10": 698.0, "optB88-vdW": 673.0}, {"member": "Ru(10-15)", "note": "None up to 923 K in RPBE. In the model all sites are alike, and each fragment and top has the best place that was found, so on this face every site can act as the step's edge, and the terraces have no paths of their own. RuO3 leaves as fast as its vapour pressure in the model allows at 425 to 650 °C in rev-vdW-DF2; 625 to 650 °C in r²SCAN+rVV10; 450 to 650 °C in optB88-vdW. That rate is an upper bound, and the pressure can be several powers of ten off, so any etching, onset or end of growth there is unsure. In rev-vdW-DF2 at 50 to 625 °C the cycles leave over 1.5 units of adsorbed oxide on each nm². It's crowded by its footprint, a rough rule on which the growth can depend strongly.", "rev-vdW-DF2": 648.0, "r²SCAN+rVV10": 698.0, "optB88-vdW": 648.0}], "agreement": {"margin": 25.0, "all methods": {"on_each_member's_sign": {"agree": 3, "disagree": 0}, "on_each_pair's_order": {"agree": 2, "disagree": 0, "too_close_to_tell": 1}}, "optB88-vdW against r²SCAN+rVV10": {"on_each_member's_sign": {"agree": 3, "disagree": 0}, "on_each_pair's_order": {"agree": 2, "disagree": 0, "too_close_to_tell": 1}, "mean_difference": 0.0, "mean_absolute_difference_as_percent_of_the_mean_size": 6.8, "mean_absolute_difference_in_changes_between_members_as_percent_of_their_mean_size": 100.0}, "rev-vdW-DF2 against r²SCAN+rVV10": {"on_each_member's_sign": {"agree": 2, "disagree": 0}, "on_each_pair's_order": {"agree": 0, "disagree": 0, "too_close_to_tell": 1}, "mean_difference": -37.5, "mean_absolute_difference_as_percent_of_the_mean_size": 5.4, "mean_absolute_difference_in_changes_between_members_as_percent_of_their_mean_size": null}}}, {"quantity": "the width of the film's window of self-limited growth up to 400 °C, in K (25 for each temperature in it)", "methods_and_checks": ["Our own mean-field simulations of thermal ALD on one face of the film, every 25 °C from 50 to 650 °C, with rate constants from plane-wave DFT: rev-vdW-DF2's structures and vibrations, and each functional's single points. Doses are 10 Pa of the precursor for 2 s and 100 Pa of each co-reactant for 10 s. optB88-vdW is close kin to rev-vdW-DF2, and RPBE has no dispersion, which can give a molecule a false barrier to landing. The model has only the film's own surface and buries free carbon only where a quantity says so, so it can miss the decomposition that ends a real window. It assumes that by-products never return, so that an uphill cycle can run, that a dose of Si or B limits itself, and that just one layer of a compound film can react in a cycle, and mixes freely. It also assumes that H and a co-reactant's own species don't crowd the precursor's, though in DFT's layers they do. Many windows rest on that, so a note gives rev-vdW-DF2's value with shared crowding where it differs. Each cycle has its own list of steps, whose choice can change a carbon-bearing precursor's growth hundreds of times, and decide whether there is any. A full layer can jam, since a step's products need their whole size in it, which can give a false lack of growth. Growth can be very sensitive to those sizes: making one residue 7% smaller cut one cycle's a hundredfold, and giving fragments that differ only in H their own sizes, in place of one, moved some onsets by over 200 K, in several functionals alike. Growth counts as the film's where it's near its composition, the precursor doesn't go on depositing with its residues, and no one foreign solid stays favoured, with over one atom a nm² of its foreign elements on the face, through all the doses (in unlimited growth, the precursor's) of the last cycle, or of most of the last ones where they swing. One usually is after some dose, so a real film may be impure. Growth doesn't count as self-limited where a longer dose of the precursor, or of a co-reactant with Al or Zn, was found to raise the deposit steeply, to several layers. All four functionals put every checked deposition from a halide, a carbonyl or RuO4 too far uphill, by about half of its enthalpy's mean size, so a lack of growth, or etching, may be false even where they agree. This model missed our pass mark against published processes (70% of each outcome right, and temperatures within 50 K, better than guessing their median and 75% in order). So did an earlier version, whose cases guided its changes. It ran at its own doses, on flat faces, and is fitted to no case, but wasn't built blind to any. Growth counted, self-limited or not, at any temperature that the paper tried, unless one foreign solid stayed favoured. The figures are rev-vdW-DF2's. Its new cases are too few for a pass. Of 6 processes that grew the metal, it grew it in 3, but all of those are just old cases with one more dose. In 6 that grew an oxide or a nitride, it grew no metal, but nothing else either. For 7 precursors, its temperatures of decomposition were a mean 219 K from the published ones (42% of the absolute temperature; +162 K with its sign), or 120 K (23%; +40 K) if their carbon can become graphite, against 85 K for guessing their median. Many of the published ones are only upper bounds, and one is disputed. On the old cases, which are no test of the changes, it grew the metal in 19 of the 24 that did (RPBE in 4, and rev-vdW-DF2 in 2 if every adsorbate crowds every other), and wrongly in 3 of the 11 that didn't. It was off by 78 K (16%; +58 K) in 18 lowest reported temperatures of growth, against 47 K for guessing, and by 267 K (50%; +255 K) in 8 of decomposition, or 126 K (24%; +37 K) with graphite, against 86 K. Temperatures outside 50 to 650 °C count as those ends, and without graphite 9 of the 15 precursors didn't decompose below 650 °C. Most of the processes that grew the metal burn the ligands of Ru, Rh or Ir, and none confirms the model's growth from a chloride, or of a silicide or an aluminide. The model also missed our pass mark on published processes for Co, Cu, Ni, Pt, W and four nitrides, with no silicide or aluminide among them. They were listed beforehand, but the model was then changed after runs on closely related cycles, and a few weren't calculated. In rev-vdW-DF2 it grew the metal in 13 of 15 that did (7 if every adsorbate crowds every other, and 4 in RPBE), though two of those were only a Cu precursor's own decomposition. The count stayed at 13 until more of nitrogen's steps were added, which made it 14, but that came after these results had been seen, so the gain is no test. It grew the metal in just 2 of 12 more that had been set aside as poorer tests. It grew a conducting nitride in 2 of 10 that did, and only from 450 °C. Of 28 that gave an oxide, another nitride or nothing, it wrongly grew the conductor in 11 (4 with that crowding), and nothing in 14. With O₂ or O₃ as the only co-reactant, all 12 processes of Co, Cu, Ni and W really gave oxides, but it gave the metal in 7. It was off by a mean 122 K (23% of the absolute temperature; +89 K with its sign) in 11 lowest reported temperatures of growth, most of all on the nitrides, against 79 K for guessing their median. In 11 temperatures of decomposition, many only bounds and none on Cu or Ni, it was off by 264 K (51%; +264 K), or 135 K (26%; +84 K) with graphite, against 66 K. Those figures count as 650 °C the 2 that didn't grow below that, and the 7 that didn't decompose (1 with graphite)."], "members": [{"member": "Ru(0001)", "note": "RuO3 or SiO leaves as fast as its vapour pressure in the model allows at 425 to 650 °C in rev-vdW-DF2; 625 to 650 °C in r²SCAN+rVV10; 450 to 650 °C in optB88-vdW; 425 to 550 °C in RPBE. That rate is an upper bound, and the pressure can be several powers of ten off, so any etching, onset or end of growth there is unsure. Up to 400 °C the film is etched as RuO3 in only some functionals (375 to 400 °C in RPBE), so that may be their error. At 375 °C that gas's vapour pressure is about 1e-7 Pa in rev-vdW-DF2, 1e-12 Pa in r²SCAN+rVV10, 1e-7 Pa in optB88-vdW and 1e4 Pa in RPBE.", "rev-vdW-DF2": 0.0, "r²SCAN+rVV10": 0.0, "optB88-vdW": 0.0, "RPBE": 0.0}, {"member": "Ru(10-11)", "note": "RuO3 leaves as fast as its vapour pressure in the model allows at 425 to 650 °C in rev-vdW-DF2; 625 to 650 °C in r²SCAN+rVV10; 450 to 650 °C in optB88-vdW. That rate is an upper bound, and the pressure can be several powers of ten off, so any etching, onset or end of growth there is unsure. Up to 400 °C the film is etched as RuO3 in only some functionals (300 to 400 °C in RPBE), so that may be their error. At 300 °C that gas's vapour pressure is about 1e-9 Pa in rev-vdW-DF2, 1e-15 Pa in r²SCAN+rVV10, 1e-10 Pa in optB88-vdW and 1e3 Pa in RPBE. In rev-vdW-DF2 at 50 to 450 °C the cycles leave over 1.5 units of adsorbed oxide on each nm². It's crowded by its footprint, a rough rule on which the growth can depend strongly.", "rev-vdW-DF2": 0.0, "r²SCAN+rVV10": 0.0, "optB88-vdW": 0.0, "RPBE": 0.0}, {"member": "Ru(10-15)", "note": "In the model all sites are alike, and each fragment and top has the best place that was found, so on this face every site can act as the step's edge, and the terraces have no paths of their own. RuO3 or SiO leaves as fast as its vapour pressure in the model allows at 425 to 650 °C in rev-vdW-DF2; 625 to 650 °C in r²SCAN+rVV10; 450 to 650 °C in optB88-vdW; 425 to 550 °C in RPBE. That rate is an upper bound, and the pressure can be several powers of ten off, so any etching, onset or end of growth there is unsure. Up to 400 °C the film is etched as RuO3 in only some functionals (225 to 400 °C in RPBE), so that may be their error. At 225 °C that gas's vapour pressure is about 1e-12 Pa in rev-vdW-DF2, 1e-19 Pa in r²SCAN+rVV10, 1e-13 Pa in optB88-vdW and 1e2 Pa in RPBE. In rev-vdW-DF2 at 50 to 625 °C the cycles leave over 1.5 units of adsorbed oxide on each nm². It's crowded by its footprint, a rough rule on which the growth can depend strongly. Near or below the simulated amounts of Si*, DFT's layers rebuild the face or react, so their saturation is unsure, and a real face may go on reacting.", "rev-vdW-DF2": 0.0, "r²SCAN+rVV10": 0.0, "optB88-vdW": 0.0, "RPBE": 0.0}], "agreement": {"margin": 25.0, "all methods but RPBE": {"on_each_member's_sign": {"agree": 0, "disagree": 0, "too_close_to_tell": 3}, "on_each_pair's_order": {"agree": 0, "disagree": 0, "too_close_to_tell": 3}}, "all methods": {"on_each_member's_sign": {"agree": 0, "disagree": 0, "too_close_to_tell": 3}, "on_each_pair's_order": {"agree": 0, "disagree": 0, "too_close_to_tell": 3}}, "r²SCAN+rVV10 against rev-vdW-DF2": {"on_each_member's_sign": {"agree": 0, "disagree": 0, "too_close_to_tell": 3}, "on_each_pair's_order": {"agree": 0, "disagree": 0, "too_close_to_tell": 3}, "mean_difference": 0.0, "mean_absolute_difference_as_percent_of_the_mean_size": null, "mean_absolute_difference_in_changes_between_members_as_percent_of_their_mean_size": null}, "optB88-vdW against rev-vdW-DF2": {"on_each_member's_sign": {"agree": 0, "disagree": 0, "too_close_to_tell": 3}, "on_each_pair's_order": {"agree": 0, "disagree": 0, "too_close_to_tell": 3}, "mean_difference": 0.0, "mean_absolute_difference_as_percent_of_the_mean_size": null, "mean_absolute_difference_in_changes_between_members_as_percent_of_their_mean_size": null}, "RPBE against rev-vdW-DF2": {"on_each_member's_sign": {"agree": 0, "disagree": 0, "too_close_to_tell": 3}, "on_each_pair's_order": {"agree": 0, "disagree": 0, "too_close_to_tell": 3}, "mean_difference": 0.0, "mean_absolute_difference_as_percent_of_the_mean_size": null, "mean_absolute_difference_in_changes_between_members_as_percent_of_their_mean_size": null}}}]}